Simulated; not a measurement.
{"step": "SiHCl* → SiH* + Cl*", "face": "MnP-type RhSi(011)", "method": "r²SCAN+rVV10 single points in two plane-wave PAW programs, our DFT code and VASP 6.6.1 (at 600 eV, mostly on its GW or hard potentials, with real-space projectors and from a rough start in RPBE), on a saddle and the minima on its two sides, as rev-vdW-DF2 made them from a learned potential's path. They share the slab of 96 atoms, the k-mesh and the smearing. Both values are without spin, so that they can be compared. rev-vdW-DF2 found no moment at the saddle, though r²SCAN may have a lower, magnetic state. The minima needn't be the lowest states of the reactants and products, and a star marks what is adsorbed. This tests the programs, and says nothing of the functional's own error.", "bonded": {"before": "Si to 2 Rh", "top": "Si to 2 Rh and 1 Si; Cl to 1 Si", "after": "Si to 3 Rh and 2 Si; Cl to 1 Si"}, "top_above_the_minimum_before_it_eV": {"our DFT code": 0.343, "VASP": 0.346, "difference": "0.003 eV, 0.9% of their mean size"}, "top_above_the_minimum_after_it_eV": {"our DFT code": 0.475, "VASP": 0.483, "difference": "0.008 eV, 1.7% of their mean size"}, "run_times": ["r²SCAN+rVV10 single point on a slab in our DFT code, with a search for lower electronic states, 3 runs (99 atoms): 169 to 424 s each on 16 vCPUs (AMD EPYC, Intel Xeon)."]}